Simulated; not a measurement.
{"property": "nucleation of a metal on a surface: a small cluster, flat against heaped", "metal": "Al", "atoms": 2, "substrate": "bare MgO(100)", "series": ["Al clusters on bare MgO(100), by the number of atoms", "Clusters of 2 atoms on bare MgO(100), by the metal", "Clusters of 2 Al atoms, by the substrate"], "slab": "The slab was cut from the bulk crystal, with 3 planes, of which the lowest is held. Its back is bare and relaxed. Its cell has 96 atoms.", "method": "Plane-wave PAW DFT, with a dipole correction, a 2×2 k-mesh shifted off Γ and 0.03 eV of Gaussian smearing, from which the energies are extrapolated to none. r²SCAN+rVV10 (cutoff 570 eV) chose the structures. PBEsol (510 eV) and rev-vdW-DF2 (510 eV) relaxed those again wherever they give a value, with no wider search. All are on r²SCAN+rVV10's lattice. HSE06+D3(BJ) (510 eV) gives single points on r²SCAN+rVV10's structures. In the DFT code each final energy had a search for lower electronic states with collinear spins, which doesn't try every magnetic order. There is no spin–orbit, zero-point or thermal term, and no vibrations were calculated. The free atom is in each method's lowest state, which needn't be the real atom's.", "search": "The learned potentials PET-MAD-S v1.6.0 and PET-OMat-S v1.0.0 (with D3) and a third one relaxed 350 random, grown and altered starts, and any that split or came within 4.3 Å of its periodic image was dropped. r²SCAN+rVV10 at 450 eV on a 1×1 k-mesh shifted off Γ began to relax 7 of their low structures, and went on with 3, of which 2 had the full settings. A potential also chose some of the relaxations' steps, but every structure here ends on DFT's own forces (at most 0.06 eV/Å, or 0.08 in the other relaxed methods).", "definitions": "A cluster is heaped if an atom sits on top of others, or stands over 1.2 Å above one and clearly further from the slab, so an upright one counts. Any other is called flat, and can be tilted, puckered or even three-dimensional. Either may be a saddle. One under which a bond of the slab has parted counts apart, as reacted. Reactions, alloying and defects weren't searched for. But for their difference, the energies are of the lower of flat and heaped, and a positive binding is a gain.", "known_errors": "This method missed our own marks against measurements. In r²SCAN+rVV10, dimers' binding on metals had a median error of 47% (0.09 eV; always guessing the measured median gives 34%), too strong in 6 of 14, with the right sign in 10 of 11 changes over 0.1 eV. Lone atoms' binding, nearly all on metals, had a median error of 26% (0.53 eV; always guessing the measured median gives 15%), too strong in 21 of 26, with the right sign in 48 of 62 changes over 0.1 eV. Whether the flat cluster of six is the lower gave the observed wetting in 50 of 59 pairs, and wrongly said 'wets' in 9 and 'does not wet' in 0, while guessing that metals alone are wetted gets 50. No nitride, silica or passivated face was among these. A search of twice the effort from another seed, on 25 random pairs of this sort, ended over 0.1 eV lower for 8 of 129 structures and as much higher for 1 (by at most 1.2 eV, or 11% of that one's binding against free atoms). It found 6 forms that the first hadn't, and missed 3. With a denser mesh (and a metal one layer thicker) or a wider sheet, the binding per atom of 12 clusters of four against free atoms moved by at most 0.09 eV (2%). Heaped less flat moved by at most 0.11 eV (10% of its mean size), but for one case whose new search missed the lowest heap, by 2.0 eV.", "energies_eV": {"binding per atom, against lone adatoms": {"r²SCAN+rVV10": 0.66, "PBEsol": 0.69, "rev-vdW-DF2": 0.6, "HSE06+D3(BJ)": 0.66}, "binding of the last atom, against a lone adatom": {"r²SCAN+rVV10": 1.31, "PBEsol": 1.39, "rev-vdW-DF2": 1.2, "HSE06+D3(BJ)": 1.31}, "energy per atom over the bulk metal": {"r²SCAN+rVV10": 1.61, "PBEsol": 1.71, "rev-vdW-DF2": 1.5}, "binding per atom, against free atoms": {"r²SCAN+rVV10": 2.13, "PBEsol": 2.1, "rev-vdW-DF2": 1.84, "HSE06+D3(BJ)": 2.17}}, "agreement_on_the_sign": {"binding per atom, against lone adatoms": "all 4 methods agree"}, "forms_not_found": {"heaped": "Of the heaped structures that r²SCAN+rVV10 followed, 2 became flat."}, "structures_in_r²SCAN+rVV10": {"surface_cell_ang": [[11.87, 0.0], [0.0, 11.87]], "flat": {"shape": "a line", "raised_atoms": 0, "distances_between_neighbours_ang": [2.74], "each_atom's_nearest_in_the_slab_ang": ["O 1.93", "O 1.93"], "heights_over_the_clean_slab's_highest_atom_but_H_ang": [2.03, 2.03], "largest_move_of_a_slab_atom_but_H_ang": 0.14, "bader_charge_e": 0.25, "atoms'_Hirshfeld_moments_muB": [0.0, 0.0], "moment_of_the_cell_muB": 0.0, "highest_filled_and_lowest_empty_level_on_the_mesh_from_the_vacuum_eV": [-3.88, -2.69], "binding_within_the_cluster_lifted_off_and_frozen_eV": 1.63, "binding_of_that_frozen_cluster_to_the_slab_eV": 2.63, "distance_to_its_periodic_image_ang": 9.1, "atoms_from_its_middle_ang": ["Al 1.37 0.00 0.00", "Al -1.37 0.00 0.00"], "nearest_slab_atoms_ang": ["O 1.48 0.00 -1.92", "O -1.48 0.00 -1.93", "Mg 0.00 -1.62 -2.04", "Mg 0.00 1.62 -2.04", "Mg -3.03 -1.53 -2.03", "Mg -3.03 1.53 -2.03", "Mg 3.03 -1.53 -2.03", "Mg 3.03 1.53 -2.03"]}}, "states_in_HSE06+D3(BJ)": {"flat": {"moment_of_the_cell_muB": 2.0, "highest_filled_and_lowest_empty_level_on_the_mesh_from_the_vacuum_eV": [-3.92, -2.51]}, "clean slab": {"band_edges_from_the_vacuum_on_a_2x2_mesh_through_Gamma_eV": [-6.11, -1.22]}}, "lone_adatom": {"binding_against_the_free_atom_eV": {"r²SCAN+rVV10": 1.47, "PBEsol": 1.41, "rev-vdW-DF2": 1.24, "HSE06+D3(BJ)": 1.52}, "in_r²SCAN+rVV10": {"each_atom's_nearest_in_the_slab_ang": ["O 1.88"], "heights_over_the_clean_slab's_highest_atom_but_H_ang": [2.07], "largest_move_of_a_slab_atom_but_H_ang": 0.19, "bader_charge_e": 0.16, "atoms'_Hirshfeld_moments_muB": [0.5], "moment_of_the_cell_muB": 1.0, "highest_filled_and_lowest_empty_level_on_the_mesh_from_the_vacuum_eV": [-3.02, -2.35]}}, "free_atom's_unpaired_electrons": {"r²SCAN+rVV10": 1.0, "PBEsol": 1.0, "rev-vdW-DF2": 1.0, "HSE06+D3(BJ)": 1.0}, "bulk_metal_cohesive_energy_eV": {"r²SCAN+rVV10": 3.74, "PBEsol": 3.81, "rev-vdW-DF2": 3.35}, "clean_slab_in_r²SCAN+rVV10": {"band_edges_from_the_vacuum_on_a_2x2_mesh_through_Gamma_eV": [-5.46, -1.36]}, "run_times": ["relaxations with a learned potential, and not DFT, 4 runs (97 to 98 atoms): 1 to 13 s each on one shared H100.", "search for a cluster's structures on the learned potential PET-MAD-S v1.6.0, 2 runs (97 to 98 atoms): 164 to 417 s each on 8 vCPUs (AMD EPYC).", "search for a cluster's structures on the learned potential PET-OMat-S v1.0.0, 2 runs (97 to 98 atoms): 191 to 347 s each on 8 vCPUs (AMD EPYC).", "r²SCAN+rVV10 points of a first look at a cluster, in the DFT code, 4 runs (97 to 98 atoms): 89 to 390 s each on 8 vCPUs (AMD EPYC, Intel Xeon).", "r²SCAN+rVV10 points of a first look at a cluster (first steps chosen on PET-MAD-S v1.6.0, corrected to them), in the DFT code, 2 runs (97 to 98 atoms): 112 to 138 s each on 8 vCPUs (AMD EPYC).", "r²SCAN+rVV10 points of a first look at a cluster (first steps chosen on PET-OMat-S v1.0.0, corrected to them), in the DFT code, 4 runs (97 to 98 atoms): 103 to 460 s each on 8 vCPUs (AMD EPYC, Intel Xeon).", "r²SCAN+rVV10 points that relax a cluster (first steps chosen on PET-MAD-S v1.6.0, corrected to them), in the DFT code (98 atoms): 188 s on 8 vCPUs (Intel Xeon).", "r²SCAN+rVV10 points that relax a cluster (first steps chosen on PET-OMat-S v1.0.0, corrected to them), in the DFT code, 2 runs (98 atoms): 110 to 777 s each on 8 vCPUs (AMD EPYC, Intel Xeon).", "r²SCAN+rVV10 points that relax a cluster, with the search for lower states (first steps chosen on PET-MAD-S v1.6.0, corrected to them), in the DFT code (98 atoms): 431 s on 16 vCPUs (AMD EPYC).", "r²SCAN+rVV10 points that relax a cluster, with the search for lower states (first steps chosen on PET-OMat-S v1.0.0, corrected to them), in the DFT code (98 atoms): 1,555 s on 16 vCPUs (AMD EPYC).", "PBEsol points that relax a cluster, with the search for lower states (first steps chosen on PET-OMat-S v1.0.0, corrected to them), in the DFT code (98 atoms): 2,362 s on 16 vCPUs (Intel Xeon).", "rev-vdW-DF2 points that relax a cluster, with the search for lower states (first steps chosen on PET-OMat-S v1.0.0, corrected to them), in the DFT code (98 atoms): 3,572 s on 16 vCPUs (Intel Xeon).", "HSE06+D3(BJ) single point of a cluster on its slab, with the search for lower states, in the DFT code, 2 runs (97 to 98 atoms): 2,286 to 5,945 s each on 32 vCPUs (AMD EPYC 9755, Intel Xeon).", "r²SCAN+rVV10 single points of a cluster lifted off its slab, with the search for lower states, in the DFT code (2 atoms): 238 s on 8 vCPUs (AMD EPYC).", "r²SCAN+rVV10 relaxation of a clean slab (96 atoms): 110 s on 16 vCPUs (AMD EPYC).", "test of whether clusters break a slab's bonds, on the learned potential PET-MAD-S v1.6.0 (100 atoms): 156 s on 4 vCPUs (AMD EPYC).", "test of whether clusters break a slab's bonds, on the learned potential PET-OMat-S v1.0.0 (100 atoms): 119 s on 4 vCPUs (AMD EPYC).", "drawing of a cluster's random starts, 14 runs (97 to 102 atoms): 1 to 3 s each on 4 vCPUs (AMD EPYC).", "r²SCAN+rVV10 points that relax a cluster, in the DFT code (97 atoms): 90 s on 8 vCPUs (Intel Xeon).", "r²SCAN+rVV10 points that relax a cluster, with the search for lower states, in the DFT code (97 atoms): 496 s on 16 vCPUs (Intel Xeon).", "PBEsol relaxation of a clean slab, 2 runs (96 atoms): 14 to 66 s each on 16 vCPUs (AMD EPYC).", "PBEsol points that relax a cluster, with the search for lower states, in the DFT code (97 atoms): 121 s on 16 vCPUs (AMD EPYC).", "rev-vdW-DF2 relaxation of a clean slab, 2 runs (96 atoms): 28 to 109 s each on 16 vCPUs (AMD EPYC).", "rev-vdW-DF2 points that relax a cluster, with the search for lower states, in the DFT code (97 atoms): 215 s on 16 vCPUs (Intel Xeon 6975P-C).", "r²SCAN+rVV10 single point of a clean slab, with the search for lower states, in the DFT code (96 atoms): 92 s on 16 vCPUs (AMD EPYC).", "r²SCAN+rVV10 states of a free atom in the DFT code (1 atoms): 332 s on 8 vCPUs (AMD EPYC).", "r²SCAN+rVV10 relaxation of a bulk metal in the DFT code (1 atoms): 8 s on 8 vCPUs (AMD EPYC).", "r²SCAN+rVV10 single point of a clean slab, for its band edges, in the DFT code (96 atoms): 9 s on one H200.", "PBEsol single point of a clean slab, with the search for lower states, in the DFT code (96 atoms): 52 s on 16 vCPUs (AMD EPYC).", "PBEsol states of a free atom in the DFT code (1 atoms): 78 s on 8 vCPUs (AMD EPYC).", "PBEsol relaxation of a bulk metal in the DFT code (1 atoms): 6 s on 8 vCPUs (AMD EPYC).", "rev-vdW-DF2 single point of a clean slab, with the search for lower states, in the DFT code (96 atoms): 68 s on 16 vCPUs (AMD EPYC).", "rev-vdW-DF2 states of a free atom in the DFT code (1 atoms): 164 s on 8 vCPUs (AMD EPYC).", "rev-vdW-DF2 relaxation of a bulk metal in the DFT code (1 atoms): 9 s on 8 vCPUs (AMD EPYC).", "HSE06+D3(BJ) single point of a clean slab, with the search for lower states, in the DFT code (96 atoms): 44 s on one H200.", "HSE06+D3(BJ) states of a free atom in the DFT code (1 atoms): 80 s on 8 vCPUs (AMD EPYC).", "HSE06+D3(BJ) single point of a clean slab, for its band edges, in the DFT code (96 atoms): 10 s on one H100."]}